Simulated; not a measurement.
{"title": "Diffusion of F through Ti, as an interstitial", "series": ["F in elemental metals, between the sites", "Light impurities in Ti, between the sites"], "method": "Plane-wave PAW DFT in VASP 6.6.1, in a neutral periodic cell of the ideal crystal, of fixed size, with no spin–orbit coupling. The supercells have no spin, though PBEsol tested the guest's main structures for a moment. The learned potentials PET-OMat-S 1.0 and PET-MAD-S 1.6 proposed structures and shaped the optimiser's steps, and give none of the values. r²SCAN relaxed them with quicker settings: a coarse 2×2×2 k-mesh, a smearing of 0.2 eV, a cutoff of 400 eV, and softer PAW datasets, some with fewer semicore shells. Those also gave the guest's force constants, by central differences with the host held still. Its final energies are single points at 500 eV, with the recommended or harder datasets, on a 5×5×4 mesh in the coarse mesh's density (Harris's energy), extrapolated from a smearing of 0.1 eV to none. For those each structure was given any symmetry that it had within 0.1 Å, and stretched to those datasets' lattice, which was relaxed at 800 eV. r²SCAN+rVV10, PBEsol and RPBE gave single points at those structures on the coarse mesh, stretched to each one's own lattice (for r²SCAN+rVV10 only to first order, by the pressure), and take r²SCAN's correction for the mesh and its force constants. Each relaxed its own gases and elements.", "search": "Between them the potentials found 4 forms and tried 35 paths. r²SCAN's runs on those that could matter numbered 5 for single points, 1 for relaxations and 2 for searches for saddles. Each new saddle that converged was followed down to its ends. Twenty random cases were searched again, harder and from another seed but with the same potentials. They gave no path that was over 0.02 eV (1%) lower. The guest may push out a host atom that stays near, but the crystal has no other defect. In a real film, grain boundaries are often much faster than the lattice.", "definitions": "A migration barrier is the highest saddle of the lowest path found on which the guest can travel without end in those directions, over its lowest form. Directions are on the conventional cell's three axes. The diffusivity is a lone interstitial's, from harmonic transition-state theory for each hop found, summed over the crystal's network of them. It counts only the guest's own vibrations, and leaves out the host's, tunnelling, recrossing, expansion, melting and changes of phase. The theory fails where a barrier is under a few kT, and an error of 0.1 eV is 0.75 decades at 400 °C. The activation energy and D₀ are those of the tangent to ln D against 1/kT. The permeability is the interstitials' steady flux times a film's thickness, with 1 bar of each named gas on one side and no guest on the other. It assumes a dilute solution, surfaces in equilibrium with the gases, and that no compound of the guest forms, so under a reactive gas it's only a coefficient, to be scaled down to the guest's real activity. A relaxation volume is the defect's swelling of the crystal at a fixed shape: the rise in the cell's pressure times its volume, over the bulk modulus for an even scaling of the perfect crystal. A free crystal's can differ much where the crystal is anisotropic or its atoms shift under pressure, and a small one even in sign. The strain energy is roughly what the even swelling would release, and hasn't been taken off.", "known_errors": "We found no sound measurement for this sort of guest and host, so these values are unchecked. In tests, a still finer mesh moved barriers by up to 0.04 eV (3%) in eight cases, harder datasets at 600 eV by up to 0.01 eV (1%) in six, and a self-consistent density by as much in five. The fine mesh's own correction can be 0.2 eV (about 10%), so the path that the coarse one chose may not be quite the lowest. The cell's size wasn't tested. Relaxation volumes come from the coarse mesh, and were up to 12% off for five interstitials, and probably about 20% for copper's vacancy, though one doubtful test gave 50%. A hop that seemed to lie well under the highest had only one single point, which can miss its top.", "host": {"name": "Ti", "structure": "hexagonal close-packed", "space_group": "P6_3/mmc (194)", "r²SCAN lattice constants, Å": [2.939, 2.939, 4.644], "r²SCAN bulk modulus, under a uniform stretch with no relaxation, GPa": 117, "supercell": "96 sites, about 12 Å or more from their images"}, "traps": "In r²SCAN, a vacancy binds this guest by 0.64 eV. Such traps lower the effective diffusivity, but not the steady permeation by interstitials.", "values": {"migration barrier in all three dimensions, eV": {"static": {"r²SCAN": 1.52, "r²SCAN+rVV10": 1.57, "PBEsol": 1.4, "RPBE": 1.21}, "with zero-point energies": {"r²SCAN": 1.51, "r²SCAN+rVV10": 1.56, "PBEsol": 1.39, "RPBE": 1.2}}, "agreement": "r²SCAN, r²SCAN+rVV10, PBEsol and RPBE put the lowest static barrier from 1.21 to 1.57 eV, a spread of 24% of r²SCAN's value.", "diffusivity in the fastest direction": {"direction, in r²SCAN at 400 °C": "All lie within 0.2 decades.", "log₁₀ D, with D in m²/s": {"100 °C": {"r²SCAN": -26.7, "r²SCAN+rVV10": -27.4, "PBEsol": -24.8, "RPBE": -22.6}, "400 °C": {"r²SCAN": -17.4, "r²SCAN+rVV10": -17.8, "PBEsol": -16.2, "RPBE": -15.3}, "800 °C": {"r²SCAN": -13.1, "r²SCAN+rVV10": -13.2, "PBEsol": -12.2, "RPBE": -11.8}}, "activation energy at 400 °C, eV": {"r²SCAN": 1.56, "r²SCAN+rVV10": 1.61, "PBEsol": 1.42, "RPBE": 1.24}, "log₁₀ D₀ at 400 °C, with D₀ in m²/s": {"r²SCAN": -5.8, "r²SCAN+rVV10": -5.7, "PBEsol": -5.6, "RPBE": -6.0}}, "diffusivity in the slowest direction": {"direction, in r²SCAN at 400 °C": "All lie within 0.2 decades.", "log₁₀ D, with D in m²/s": {"100 °C": {"r²SCAN": -26.7, "r²SCAN+rVV10": -27.4, "PBEsol": -25.0, "RPBE": -22.6}, "400 °C": {"r²SCAN": -17.6, "r²SCAN+rVV10": -17.9, "PBEsol": -16.5, "RPBE": -15.3}, "800 °C": {"r²SCAN": -13.3, "r²SCAN+rVV10": -13.5, "PBEsol": -12.6, "RPBE": -11.9}}, "activation energy at 400 °C, eV": {"r²SCAN": 1.53, "r²SCAN+rVV10": 1.59, "PBEsol": 1.41, "RPBE": 1.22}, "log₁₀ D₀ at 400 °C, with D₀ in m²/s": {"r²SCAN": -6.1, "r²SCAN+rVV10": -6.1, "PBEsol": -6.0, "RPBE": -6.2}}, "log₁₀ of the permeability in the fastest direction, in atoms m⁻¹ s⁻¹": {"under F₂": {"100 °C": {"r²SCAN": 51.0, "r²SCAN+rVV10": 51.7, "PBEsol": 47.2, "RPBE": 42.9}, "400 °C": {"r²SCAN": 36.6, "r²SCAN+rVV10": 37.0, "PBEsol": 34.6, "RPBE": 31.9}, "800 °C": {"r²SCAN": 30.0, "r²SCAN+rVV10": 30.3, "PBEsol": 28.8, "RPBE": 27.0}}, "under HF and H₂": {"100 °C": {"r²SCAN": 13.6, "r²SCAN+rVV10": 14.4, "PBEsol": 10.1, "RPBE": 7.2}, "400 °C": {"r²SCAN": 15.7, "r²SCAN+rVV10": 16.1, "PBEsol": 13.9, "RPBE": 12.0}, "800 °C": {"r²SCAN": 16.8, "r²SCAN+rVV10": 17.1, "PBEsol": 15.7, "RPBE": 14.4}}}}, "the lowest form, in r²SCAN": {"form": "The guest lies 2.05 Å from the nearest site, which is one of Ti.", "guest's nearest atoms' distances, Å": {"Ti": [2.16, 2.16, 2.16, 2.16, 2.16, 2.16]}, "guest's Bader charge, e": -0.91, "guest's Bader volume, Å³": 8.7, "quanta of the guest's vibrations, meV": [40, 40, 44], "relaxation volume, Å³": 6.5, "strain energy of the fixed cell, eV": 0.01, "atoms around the guest (x y z from it, Å)": "Ti 0.00 1.76 -1.24; Ti -1.53 -0.88 -1.24; Ti 1.53 -0.88 -1.24; Ti -1.53 0.88 1.24; Ti 1.53 0.88 1.24; Ti 0.00 -1.76 1.24; Ti -2.95 1.71 -1.18; Ti 2.95 1.71 -1.18"}, "the highest saddle for travel in all three dimensions, in r²SCAN": {"on a hop in which": "the guest moves 2.05 Å", "form": "The guest lies 1.66 Å from the nearest site, which is one of Ti.", "guest's nearest atoms' distances, Å": {"Ti": [1.99, 1.99, 1.99, 2.5]}, "guest's Bader charge, e": -0.89, "guest's Bader volume, Å³": 9.7, "quanta of the guest's vibrations across the path, meV": [50, 56], "relaxation volume, Å³": 12.6, "strain energy of the fixed cell, eV": 0.03, "atoms around the guest (x y z from it, Å)": "Ti -0.70 1.64 -0.89; Ti 1.07 -1.42 -0.89; Ti -0.77 -0.44 1.78; Ti -2.06 -1.19 -0.75; Ti 2.39 1.38 -0.78; Ti 0.93 2.26 1.64; Ti 2.42 -0.33 1.64; Ti -0.60 -0.35 -3.18; Ti -2.11 2.25 1.57; Ti 0.89 -2.95 1.57"}, "path": {"about": "These hops can be repeated without end, with any steps between forms that differ by under 0.35 Å, which are taken to have no barrier and aren't listed. Energies here are r²SCAN's with the quicker settings, which can be 0.1 eV or more off, over form A, which is the lowest. A form with no energy wasn't fully relaxed in DFT, and its shape may be a learned potential's.", "forms": {"A": {"energy, eV": 0.0, "form": "The guest lies 2.05 Å from the nearest site, which is one of Ti.", "guest's nearest atoms' distances, Å": {"Ti": [2.16, 2.16, 2.16, 2.16, 2.16, 2.16]}}, "B": {"energy, eV": null, "form": "The guest lies 1.69 Å from the nearest site, which is one of Ti.", "guest's nearest atoms' distances, Å": {"Ti": [1.97, 1.97, 1.98, 2.3, 2.31]}}}, "hops": [{"from": "A", "to": "B", "in which": "the guest moves 2.05 Å", "top, eV": 1.48}, {"from": "B", "to": "A", "in which": "the guest moves 2.05 Å", "top, eV": 1.48}]}, "run_times": ["a perfect crystal, relaxed in r²SCAN in VASP, 3 runs (2 atoms): 49 to 251 s each on 32 vCPUs (AMD EPYC, Intel Xeon).", "a perfect crystal, relaxed in PBEsol in VASP, 2 runs (2 atoms): 106 to 151 s each on 32 vCPUs (AMD EPYC).", "a perfect crystal, relaxed in RPBE in VASP, 2 runs (2 atoms): 98 to 138 s each on 32 vCPUs (AMD EPYC, Intel Xeon).", "a perfect crystal, relaxed in r²SCAN+rVV10 in VASP, 2 runs (2 atoms): 206 to 262 s each on 32 vCPUs (AMD EPYC).", "a reference gas, relaxed in r²SCAN in VASP, with its vibrations, 3 runs (2 atoms): 197 to 355 s each on 16 vCPUs (AMD EPYC, Intel Xeon).", "a reference gas, relaxed in PBEsol in VASP, with its vibrations, 3 runs (2 atoms): 142 to 195 s each on 16 vCPUs (AMD EPYC, Intel Xeon).", "a reference gas, relaxed in RPBE in VASP, with its vibrations, 3 runs (2 atoms): 90 to 153 s each on 16 vCPUs (AMD EPYC).", "a reference gas, relaxed in r²SCAN+rVV10 in VASP, with its vibrations, 3 runs (2 atoms): 550 to 829 s each on 16 vCPUs (AMD EPYC).", "single points in r²SCAN and r²SCAN+rVV10 in VASP, with Bader charges by critic2, and r²SCAN's levels on the fine mesh, 4 runs (96 to 97 atoms): 5,446 to 10,744 s each on 32 vCPUs (AMD EPYC, Intel Xeon).", "a PBEsol single point in VASP, on the coarse mesh, 4 runs (96 to 97 atoms): 1,067 to 1,414 s each on 16 vCPUs (AMD EPYC).", "a RPBE single point in VASP, on the coarse mesh, 4 runs (96 to 97 atoms): 1,180 to 1,271 s each on 16 vCPUs (AMD EPYC).", "a search for forms and paths with the learned potential PET-OMat-S 1.0, which only proposes structures (97 atoms): 382 s on 8 vCPUs (AMD EPYC).", "a search for forms and paths with the learned potential PET-MAD-S 1.6, which only proposes structures (97 atoms): 396 s on 8 vCPUs (AMD EPYC).", "the choice of the next runs, with any further paths from the learned potential PET-OMat-S 1.0, 4 runs: 1 to 2 s each on 4 vCPUs (AMD EPYC, Intel Xeon).", "a r²SCAN single point in VASP, to screen a proposed structure, 5 runs (97 atoms): 841 to 1,788 s each on 16 vCPUs (AMD EPYC, Intel Xeon).", "a r²SCAN relaxation in VASP, with the guest's force constants (97 atoms): 5,641 s on 32 vCPUs (Intel Xeon).", "a r²SCAN search for a saddle in VASP, with the guest's force constants and a descent to its ends, 2 runs (97 atoms): 7,194 to 13,358 s each on 32 vCPUs (AMD EPYC, Intel Xeon).", "PBEsol single points in VASP, with and without spin, 2 runs (97 atoms): 2,146 to 2,342 s each on 16 vCPUs (AMD EPYC)."]}